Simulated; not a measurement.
{"series": "Adsorption of OHx on fluorinated bixbyite In₂O₃(111), with 3.4 bridging F per nm²", "what_changes": "the number of H", "about": "These values are gathered from the members' own records, and the series may have further members that aren't given here. A pair of members is compared in the methods that have both. The methods disagree on it if two put it in opposite orders, each by more than any stated margin, and it's otherwise too close to tell if one is within that margin. Signs are counted likewise. A percentage is null where the mean size is within the margin. Agreement between methods doesn't show that they're right.", "quantities": [{"quantity": "adsorption energy, in eV", "methods_and_checks": ["Plane-wave PAW DFT, with one adsorbate in a periodic slab's cell. A learned potential proposed the poses, r²SCAN+rVV10 relaxed the best, and the other functionals took its lowest structure, which they relaxed again on metals and left as it was elsewhere, so another form may be lower in them. Each value is for the lowest structure found in which the adsorbate stays whole, counted from the clean slab and the free adsorbate, and is negative for binding. A member that reacted in every start, or in effect in its lowest structure, is missing. Reactions weren't searched for and no barrier was calculated, so a member with no remark on a lower product may be only metastable too. Members can also differ in their cell, as each one's coverage shows, and unlike surfaces in their slab's thickness and in how fully they're ended."], "members": [{"member": "O", "note": "0.6 per nm²; O bonded to the surface's In at 2.12 Å, with 1 In–O bond of the slab opened; its class is unchecked against measurements", "r²SCAN+rVV10": -2.14, "rev-vdW-DF2": -2.3, "RPBE-D3": -1.85, "HSE06-D3": -1.91, "ωB97M-V": -2.0}, {"member": "OH", "note": "0.6 per nm²; O bonded to the surface's In at 2.27 Å; its class is unchecked against measurements", "r²SCAN+rVV10": -1.3, "rev-vdW-DF2": -1.37, "RPBE-D3": -1.11, "HSE06-D3": -0.95, "ωB97M-V": -0.92}, {"member": "H2O", "note": "0.6 per nm²; O bonded to the surface's In at 2.25 Å, hydrogen-bonded; its class is unchecked against measurements", "r²SCAN+rVV10": -1.23, "rev-vdW-DF2": -1.05, "RPBE-D3": -0.88, "HSE06-D3": -1.15, "ωB97M-V": -1.16}], "agreement": {"margin": 0.05, "all methods": {"on_each_member's_sign": {"agree": 3, "disagree": 0}, "on_each_pair's_order": {"agree": 2, "disagree": 1}}, "rev-vdW-DF2 against r²SCAN+rVV10": {"on_each_member's_sign": {"agree": 3, "disagree": 0}, "on_each_pair's_order": {"agree": 3, "disagree": 0}, "mean_difference": -0.0167, "mean_absolute_difference_as_percent_of_the_mean_size": 8.8, "mean_absolute_difference_in_changes_between_members_as_percent_of_their_mean_size": 37.4}, "RPBE-D3 against r²SCAN+rVV10": {"on_each_member's_sign": {"agree": 3, "disagree": 0}, "on_each_pair's_order": {"agree": 3, "disagree": 0}, "mean_difference": 0.277, "mean_absolute_difference_as_percent_of_the_mean_size": 17.8, "mean_absolute_difference_in_changes_between_members_as_percent_of_their_mean_size": 17.6}, "HSE06-D3 against r²SCAN+rVV10": {"on_each_member's_sign": {"agree": 3, "disagree": 0}, "on_each_pair's_order": {"agree": 2, "disagree": 1}, "mean_difference": 0.22, "mean_absolute_difference_as_percent_of_the_mean_size": 14.1, "mean_absolute_difference_in_changes_between_members_as_percent_of_their_mean_size": 29.7}, "ωB97M-V against r²SCAN+rVV10": {"on_each_member's_sign": {"agree": 3, "disagree": 0}, "on_each_pair's_order": {"agree": 2, "disagree": 1}, "mean_difference": 0.197, "mean_absolute_difference_as_percent_of_the_mean_size": 12.6, "mean_absolute_difference_in_changes_between_members_as_percent_of_their_mean_size": 34.1}}}]}